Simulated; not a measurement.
{"formula": "Ta2AgAl3", "space_group": "P6_3/mmc", "property": "Bader charges", "method": {"name": "r²SCAN, with Bader's analysis of the density", "program": "our DFT code", "known_error": "In our tests on over 100 crystals, our DFT code's and VASP's mean charges of an element differed by 0.01 e in the median, and by about 0.3 e at most, in perchlorates, where our DFT code's match a calculation with all the electrons."}, "notes": ["A Bader charge is not an oxidation state: in a salt it's usually smaller, and in an alloy it also counts how the atoms share the space.", "Our own script averages the atoms' charges, and gives any maximum of the density on a bond between two like atoms of a non-metal or metalloid to those atoms.", "Electrons between the atoms, as in an electride, count as an atom's unless the density has a maximum there.", "The values leave out spin–orbit coupling."], "caution": "Some of these results are doubtful; see the notes after them.", "structure": {"cell": {"a": 5.19, "c": 8.119}, "sites": [["Ta", "4f", "1/3", "2/3", 0.0704], ["Ag", "2a", 0, 0, 0], ["Al", "6h", 0.8272, 0.6544, 0.25]], "relaxed_in": "r²SCAN", "starting_structure": "a guess, made by putting other elements into a known structure and scaling its cell"}, "values": {"mean_charges_e": {"Ta": 0.32, "Ag": -2.29, "Al": null}, "mean_basin_volumes_Å3": {"Ta": 18.6, "Ag": 23.2, "Al": 10.1}, "electrons_outside_the_atoms_per_formula_unit": null}, "ground_state": {"method": "r²SCAN", "program": "our DFT code", "energy_above_hull_meV_per_atom": 13, "magnetic_order": "none"}, "notes_on_the_results": {"notes": ["The density has maxima away from the nuclei, whose 0.96 electrons per formula unit belong to no atom.", "Some are so faint that a small change of the density could remove them. Al has +0.87 e with them and about +0.55 without, so its charge is not settled.", "The basins leave out 4% of the cell, where the density is under 0.001 electrons per bohr³ or belongs to no atom."]}, "run_times": {"this_property": ["Our DFT code, r²SCAN single point with Bader charges (12 atoms, 600 k-points): 81 s on 4 vCPUs (AMD EPYC)."]}}